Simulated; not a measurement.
{"material": "I4₁/a BaWO₄(101) on P-3m1 SrZn₂As₂(0001)", "family": "junctions of semiconductors and insulators", "design": {"substrate": "SrZn2As2", "film": "BaWO4", "fit": 1}, "method": "One abrupt interface between two stoichiometric slabs in vacuum, at 0 K, with the film strained to the substrate. Indices are on the axes of each space group's standard setting. Each crystal was relaxed beforehand in r²SCAN+rVV10 in VASP. The learned potential PET-MAD ranked its faces and endings, and with D3 chose the arrangement, and but for magnetic metals and some other magnets set the film's thinning and inner displacements and each slab's far face, which DFT holds as they are. r²SCAN+rVV10 in our DFT code (PAW, 480 eV, dipole correction) relaxed up to 6 Å on each side of the interface, and the same atoms of each slab alone, for up to three pairs of endings. The values are those of the pair with the highest work of separation less the cost of its two cuts, which is the potential's less what the bare slabs gain in DFT. Band edges are those of the unstrained bulk crystals in HSE06, plus any spin–orbit shift from r²SCAN in VASP, lined up by the atoms' potentials in each slab's middle, and followed to the interface along any field there.", "check_against_measurements": {"summary": "The valence offsets were compared with published measurements on 103 pairs, whatever face was measured, and the conduction offsets on 40, many of them derived from measured gaps. They were 0.91 and 0.93 eV off (root mean square). Half of the valence offsets were within 0.38 eV, but 19 missed by over 1 eV, and the worst by 3.9 eV. Sorted afterwards, those with a face that is said to be made neutral by a partly filled plane, or with a warning of a field, did no better than predicting no change, and those with a gap of over 6 eV were about 1.2 eV off. The work and the dipole are unchecked. About a fifth of the library was added after this comparison: most of its magnets, ordered alloys and semimetals, every crystal of over 24 atoms, and those with Pr, Nd or a noble gas.", "properties": {"valence offset": {"bar": "missed, with a mean error in a change of 0.92 eV, against a bar of 0.35 and 1.76 for predicting no change", "least_change_taken_as_resolved": "0.95 eV"}, "conduction offset": {"bar": "missed, with a mean error in a change of 0.70 eV, against a bar of 0.35 and 1.42 for predicting no change", "least_change_taken_as_resolved": "0.95 eV"}}}, "known_limit": "Our DFT code often warns that a k-mesh, which is shifted off Γ, lacks the crystal's symmetry. For 107 bulk crystals with that warning, the HSE06 gaps were within 0.1 eV of VASP's. Its effect on the slabs is untested.", "warnings": ["Nothing tests how far the two crystals would react in time, or whether this interface could be grown. Other faces, endings or oxygen contents can give very different values."], "substrate": {"formula": "SrZn2As2", "space_group": "P-3m1", "lattice_lengths_A": [4.202, 4.202, 7.247], "face": "(0001)", "cells_in_the_ending": 1, "outer_planes_before_relaxing": "Zn, As at 0.7 Å, Sr at 2.7 Å", "on_the_relaxed_bare_face": "each element's outermost atom lies at a depth of 0.0 Å for Zn, 0.3 Å for As and 2.5 Å for Sr", "hse06_gap_eV": 1.09, "r2scan_rvv10_gap_without_spin_orbit_coupling_eV": 0.73, "spin_orbit_coupling_included": true, "bare_ionisation_energy_eV": 4.71, "bare_electron_affinity_eV": 3.63}, "film": {"formula": "BaWO4", "space_group": "I4_1/a", "lattice_lengths_A": [5.609, 5.609, 12.56], "face": "(101)", "cells_in_the_ending": 1, "outer_planes_before_relaxing": "BaO, O at 0.5 Å, O at 1.0 Å, WO at 1.4 Å", "on_the_relaxed_bare_face": "each element's outermost atom lies at a depth of 0.0 Å for O, 0.1 Å for Ba and 1.2 Å for W", "note": "The lattice lengths are the unstrained crystal's, and the bare levels the strained film's.", "hse06_gap_eV": 6.22, "r2scan_rvv10_gap_without_spin_orbit_coupling_eV": 5.19, "spin_orbit_coupling_included": true, "bare_ionisation_energy_eV": 6.53, "bare_electron_affinity_eV": 0.31}, "fit": "2 cells of BaWO₄(101) on 5 of SrZn₂As₂(0001), with [11-1] along [1-100], in 76.5 Å² and 196 atoms; the film is strained by +2.5% and −3.3% in the plane and +0.6% along its normal", "values": {"valence_offset_eV": -3.47, "conduction_offset_eV": 1.66, "work_of_separation_J_per_m2": 0.55, "shortest_distance_across_A": 2.05, "interface_dipole_eV": -1.65, "alignment": "straddling (type I), with the lower conduction edge in SrZn₂As₂ and the higher valence edge in SrZn₂As₂"}, "standard_errors": {}, "definitions": {"valence_offset_eV": "The film's valence edge less the substrate's.", "conduction_offset_eV": "The film's conduction edge less the substrate's.", "work_of_separation_J_per_m2": "The energy to part the interface into two relaxed slabs, with the film still strained.", "shortest_distance_across_A": "The shortest distance between an atom of the substrate and one of the film.", "interface_dipole_eV": "How far joining raises the film's levels against the substrate's, from where a common vacuum level puts them."}, "search": ["the learned potential PET-MAD, with D3's dispersion, relaxed 32 placings, and has a work of separation of 0.59 J/m² for this one", "SrZn₂As₂ ends, before relaxing and in one cell of its face, in Zn, As at 0.7 Å, Sr at 2.7 Å", "BaWO₄ ends, before relaxing and in one cell of its face, in BaO, O at 0.5 Å, O at 1.0 Å, WO at 1.4 Å"], "other_endings": [], "bonding": "shortest distance across 2.05 Å (O–Zn, the film's atom first); contacts within 1.17 times their covalent radii and 0.7 Å of both atoms' shortest: O–Zn 2.6 per nm² at 2.05–2.09 Å, Ba–Zn 3.9 per nm² at 3.26–3.74 Å, Ba–As 3.9 per nm² at 3.47–3.68 Å", "structure": {"cell_A": [[0.0, 7.278, 0.0], [-10.506, -3.639, 0.0], [0.0, 0.0, 61.44]], "symbols": "Zn As Sr As Zn Zn As Sr As Zn Zn As Sr As Zn Zn As Sr As Zn Zn As Sr As Zn Zn As Sr As Zn Zn As Sr As Zn Zn As Sr As Zn Zn As Sr As Zn Zn As Sr As Zn Zn As Sr As Zn Zn As Sr As Zn Zn As Sr As Zn Zn As Sr As Zn Zn As Sr As Zn Zn As Sr As Zn Zn As Sr As Zn Zn As Sr As Zn Zn As Sr As Zn Zn As Sr As Zn Ba O O O W O O W O O O Ba Ba O O O W O O W O O O Ba Ba O O O W O O W O O O Ba Ba O O O W O O W O O O Ba Ba O O O W O O W O O O Ba Ba O O O W O O W O O O Ba Ba O O O W O O W O O O Ba Ba O O O W O O W O O O Ba", "substrate_atoms": 100, "positions_from_the_learned_potential_A": [[-6.3, 1.21, 6.52], [-8.41, 2.43, 6.87], [-8.4, 0.0, 8.97], [-6.3, 1.21, 10.94], [-8.4, 2.43, 11.66], [-6.3, 1.21, 13.53], [-8.4, 2.43, 14.25], [-8.4, 0.0, 16.22], [-6.3, 1.21, 18.19], [-8.4, 2.43, 18.91], [-6.3, 1.21, 20.78], [-8.4, 2.43, 21.5], [-8.4, 0.0, 23.47], [-6.3, 1.21, 25.44], [-8.4, 2.43, 26.16], [-6.3, 1.21, 28.03], [-8.4, 2.43, 28.72], [-8.4, 0.05, 30.69], [-6.28, 1.19, 32.81], [-8.35, 2.38, 33.52], [-2.1, 1.21, 6.52], [-4.21, 2.43, 6.87], [-4.2, 0.0, 8.97], [-2.1, 1.21, 10.94], [-4.2, 2.43, 11.66], [-2.1, 1.21, 13.53], [-4.2, 2.43, 14.25], [-4.2, 0.0, 16.22], [-2.1, 1.21, 18.19], [-4.2, 2.43, 18.91], [-2.1, 1.21, 20.78], [-4.2, 2.43, 21.5], [-4.2, 0.0, 23.47], [-2.1, 1.21, 25.44], [-4.2, 2.43, 26.16], [-2.1, 1.21, 28.03], [-4.21, 2.42, 28.73], [-4.19, 0.03, 30.74], [-2.06, 1.2, 32.81], [-4.17, 2.44, 33.51], [-4.2, 4.85, 6.52], [-6.31, -1.21, 6.87], [-6.3, 3.64, 8.97], [-4.2, 4.85, 10.94], [-6.3, -1.21, 11.66], [-4.2, 4.85, 13.53], [-6.3, -1.21, 14.25], [-6.3, 3.64, 16.22], [-4.2, 4.85, 18.19], [-6.3, -1.21, 18.91], [-4.2, 4.85, 20.78], [-6.3, -1.21, 21.5], [-6.3, 3.64, 23.47], [-4.2, 4.85, 25.44], [-6.3, -1.21, 26.16], [-4.2, 4.85, 28.03], [-6.3, -1.22, 28.75], [-6.31, 3.59, 30.74], [-4.23, 4.86, 32.78], [-6.4, -1.24, 32.98], [-8.41, -2.43, 6.52], [-0.0, 2.43, 6.87], [-10.51, -3.64, 8.97], [-8.4, -2.43, 10.94], [-10.51, -1.21, 11.66], [-8.4, -2.43, 13.53], [-10.51, -1.21, 14.25], [0.0, 0.0, 16.22], [-8.4, -2.43, 18.19], [-10.51, -1.21, 18.91], [-8.4, -2.43, 20.78], [-10.51, -1.21, 21.5], [0.0, 0.0, 23.47], [-8.4, -2.43, 25.44], [-10.51, -1.21, 26.16], [-8.4, -2.43, 28.03], [-0.01, 2.43, 28.74], [-10.5, 3.63, 30.67], [-8.45, -2.46, 32.69], [-0.01, 2.51, 32.93], [-0.0, 4.85, 6.52], [-2.1, 6.06, 6.87], [-2.1, 3.64, 8.97], [-0.0, 4.85, 10.94], [-2.1, 6.07, 11.66], [-0.0, 4.85, 13.53], [-2.1, 6.07, 14.25], [-2.1, 3.64, 16.22], [-0.0, 4.85, 18.19], [-2.1, 6.07, 18.91], [-0.0, 4.85, 20.78], [-2.1, 6.07, 21.5], [-2.1, 3.64, 23.47], [-0.0, 4.85, 25.44], [-2.1, 6.07, 26.16], [-0.0, 4.85, 28.03], [-2.11, 6.06, 28.73], [-2.15, 3.64, 30.72], [-10.49, 1.26, 32.69], [-2.07, 6.03, 33.15], [-2.93, 2.05, 54.78], [-9.04, -2.24, 54.92], [-4.47, 4.11, 54.48], [-6.63, 2.18, 53.96], [-4.5, -1.55, 53.77], [-0.95, 0.81, 53.52], [-4.21, 1.57, 52.56], [-5.87, 2.21, 52.37], [-8.87, 3.92, 52.21], [-5.78, 3.82, 51.61], [-1.62, 3.03, 51.29], [-2.19, 0.44, 51.07], [-3.69, 4.18, 49.79], [-4.27, 1.61, 49.58], [-5.36, -1.01, 49.26], [-7.56, 4.46, 48.82], [-5.24, 0.6, 48.48], [-1.6, 3.13, 48.26], [-5.12, 3.66, 47.45], [-6.74, 4.36, 47.23], [-4.43, 0.51, 46.89], [-6.63, -1.31, 46.45], [-7.7, 3.35, 46.13], [-3.04, 2.6, 45.93], [-4.56, -0.98, 44.64], [-5.15, 3.73, 44.43], [-6.24, 1.11, 44.1], [-3.18, 1.12, 43.67], [-6.11, 2.72, 43.33], [-7.73, 3.43, 43.11], [-5.99, -1.5, 42.3], [-2.36, 1.02, 42.08], [-5.3, 2.63, 41.74], [-2.25, 2.63, 41.3], [-8.57, -1.81, 40.98], [-3.91, 4.72, 40.78], [-5.43, 1.15, 39.51], [-5.89, -1.43, 39.25], [-7.08, 3.23, 38.93], [-4.02, 3.14, 38.33], [-6.95, 4.86, 38.22], [-3.39, 0.1, 37.98], [-1.47, 2.58, 37.02], [-3.14, 3.18, 36.79], [-6.29, 4.83, 36.58], [-3.1, 4.83, 36.2], [-3.98, 2.2, 35.51], [-9.9, -2.54, 35.86], [-8.18, 0.23, 54.78], [-3.79, -0.42, 54.92], [-9.72, 2.29, 54.48], [-1.38, 4.0, 53.96], [-9.76, -3.37, 53.77], [-6.2, -1.01, 53.52], [-9.46, -0.25, 52.56], [-0.62, 4.03, 52.37], [-3.62, 5.74, 52.21], [-0.53, 5.64, 51.61], [-6.88, 1.21, 51.29], [-7.44, -1.38, 51.07], [-8.94, 2.36, 49.79], [-9.52, -0.21, 49.58], [-0.11, 0.81, 49.26], [-2.3, 6.28, 48.82], [-10.49, -1.22, 48.48], [-6.86, 1.31, 48.26], [-10.37, 1.84, 47.45], [-1.49, 6.18, 47.23], [-9.68, -1.31, 46.89], [-1.37, 0.51, 46.45], [-2.45, 5.17, 46.13], [-8.29, 0.78, 45.93], [-9.81, -2.8, 44.64], [-10.4, 1.91, 44.43], [-0.98, 2.93, 44.1], [-8.43, -0.7, 43.67], [-0.86, 4.54, 43.33], [-2.48, 5.25, 43.11], [-0.74, 0.32, 42.3], [-7.61, -0.8, 42.08], [-0.05, 4.45, 41.74], [-7.5, 0.81, 41.3], [-3.32, 0.01, 40.98], [-9.17, 2.9, 40.78], [-0.15, 3.0, 39.48], [-0.68, 0.41, 39.18], [-1.85, 5.08, 39.01], [-9.29, 1.4, 38.19], [-1.76, 6.66, 38.19], [-8.62, -1.79, 38.07], [-6.69, 0.69, 37.07], [-8.37, 1.15, 36.69], [-1.02, 6.57, 36.6], [-8.4, 2.58, 35.56], [-9.1, -0.11, 35.72], [-4.69, -0.44, 35.75]], "relaxed_positions_A": [[-6.3, 1.21, 6.52], [-8.41, 2.43, 6.87], [-8.4, 0.0, 8.97], [-6.3, 1.21, 10.94], [-8.4, 2.43, 11.66], [-6.3, 1.21, 13.53], [-8.4, 2.43, 14.25], [-8.4, 0.0, 16.22], [-6.3, 1.21, 18.19], [-8.4, 2.43, 18.91], [-6.3, 1.21, 20.78], [-8.4, 2.43, 21.5], [-8.4, 0.0, 23.47], [-6.3, 1.21, 25.44], [-8.4, 2.43, 26.16], [-6.3, 1.21, 28.03], [-8.4, 2.43, 28.73], [-8.39, 0.05, 30.68], [-6.28, 1.2, 32.84], [-8.35, 2.39, 33.52], [-2.1, 1.21, 6.52], [-4.21, 2.43, 6.87], [-4.2, 0.0, 8.97], [-2.1, 1.21, 10.94], [-4.2, 2.43, 11.66], [-2.1, 1.21, 13.53], [-4.2, 2.43, 14.25], [-4.2, 0.0, 16.22], [-2.1, 1.21, 18.19], [-4.2, 2.43, 18.91], [-2.1, 1.21, 20.78], [-4.2, 2.43, 21.5], [-4.2, 0.0, 23.47], [-2.1, 1.21, 25.44], [-4.2, 2.43, 26.16], [-2.1, 1.21, 28.03], [-4.2, 2.42, 28.74], [-4.18, 0.03, 30.73], [-2.07, 1.21, 32.85], [-4.18, 2.45, 33.52], [-4.2, 4.85, 6.52], [-6.31, -1.21, 6.87], [-6.3, 3.64, 8.97], [-4.2, 4.85, 10.94], [-6.3, -1.21, 11.66], [-4.2, 4.85, 13.53], [-6.3, -1.21, 14.25], [-6.3, 3.64, 16.22], [-4.2, 4.85, 18.19], [-6.3, -1.21, 18.91], [-4.2, 4.85, 20.78], [-6.3, -1.21, 21.5], [-6.3, 3.64, 23.47], [-4.2, 4.85, 25.44], [-6.3, -1.21, 26.16], [-4.2, 4.85, 28.03], [-6.3, -1.22, 28.76], [-6.3, 3.59, 30.74], [-4.22, 4.86, 32.81], [-6.39, -1.24, 32.98], [-8.41, -2.43, 6.52], [-0.0, 2.43, 6.87], [-10.51, -3.64, 8.97], [-8.4, -2.43, 10.94], [-10.51, -1.21, 11.66], [-8.4, -2.43, 13.53], [-10.51, -1.21, 14.25], [0.0, 0.0, 16.22], [-8.4, -2.43, 18.19], [-10.51, -1.21, 18.91], [-8.4, -2.43, 20.78], [-10.51, -1.21, 21.5], [0.0, 0.0, 23.47], [-8.4, -2.43, 25.44], [-10.51, -1.21, 26.16], [-8.4, -2.43, 28.03], [-0.0, 2.43, 28.75], [-10.5, 3.63, 30.67], [-8.44, -2.45, 32.7], [-0.0, 2.52, 32.93], [-0.0, 4.85, 6.52], [-2.1, 6.06, 6.87], [-2.1, 3.64, 8.97], [0.0, 4.85, 10.94], [-2.1, 6.07, 11.66], [0.0, 4.85, 13.53], [-2.1, 6.07, 14.25], [-2.1, 3.64, 16.22], [0.0, 4.85, 18.19], [-2.1, 6.07, 18.91], [0.0, 4.85, 20.78], [-2.1, 6.07, 21.5], [-2.1, 3.64, 23.47], [0.0, 4.85, 25.44], [-2.1, 6.07, 26.16], [0.0, 4.85, 28.03], [-2.11, 6.06, 28.74], [-2.14, 3.64, 30.71], [-10.48, 1.27, 32.72], [-2.06, 6.03, 33.16], [-2.93, 2.0, 54.7], [-9.04, -2.29, 54.84], [-4.46, 4.05, 54.41], [-6.63, 2.13, 53.89], [-4.5, -1.61, 53.69], [-0.95, 0.76, 53.44], [-4.21, 1.52, 52.48], [-5.87, 2.15, 52.29], [-8.87, 3.86, 52.13], [-5.78, 3.77, 51.54], [-1.62, 2.97, 51.21], [-2.19, 0.39, 51.0], [-3.69, 4.13, 49.71], [-4.27, 1.56, 49.5], [-5.36, -1.06, 49.18], [-7.55, 4.4, 48.74], [-5.24, 0.55, 48.4], [-1.6, 3.08, 48.18], [-5.12, 3.6, 47.38], [-6.74, 4.31, 47.16], [-4.43, 0.46, 46.82], [-6.62, -1.36, 46.38], [-7.7, 3.3, 46.05], [-3.04, 2.55, 45.85], [-4.56, -1.03, 44.56], [-5.14, 3.68, 44.35], [-6.23, 1.06, 44.03], [-3.17, 1.06, 43.59], [-6.11, 2.67, 43.25], [-7.73, 3.38, 43.03], [-5.99, -1.56, 42.22], [-2.36, 0.97, 42.0], [-5.3, 2.57, 41.66], [-2.24, 2.57, 41.23], [-8.57, -1.86, 40.9], [-3.91, 4.67, 40.7], [-5.43, 1.11, 39.43], [-5.91, -1.47, 39.22], [-7.08, 3.19, 38.85], [-4.04, 3.11, 38.37], [-6.94, 4.82, 38.15], [-3.36, 0.09, 37.94], [-1.5, 2.53, 37.02], [-3.16, 3.17, 36.82], [-6.23, 4.8, 36.54], [-3.1, 4.84, 36.28], [-4.02, 2.21, 35.55], [-9.96, -2.53, 35.82], [-8.18, 0.18, 54.7], [-3.78, -0.47, 54.84], [-9.72, 2.23, 54.41], [-1.37, 3.95, 53.89], [-9.75, -3.42, 53.69], [-6.2, -1.06, 53.44], [-9.46, -0.3, 52.48], [-0.62, 3.97, 52.29], [-3.62, 5.68, 52.13], [-0.53, 5.59, 51.54], [-6.88, 1.15, 51.21], [-7.44, -1.43, 51.0], [-8.94, 2.31, 49.71], [-9.52, -0.26, 49.5], [-0.11, 0.76, 49.18], [-2.3, 6.22, 48.74], [-10.49, -1.27, 48.4], [-6.86, 1.26, 48.18], [-10.37, 1.79, 47.38], [-1.49, 6.13, 47.16], [-9.68, -1.36, 46.82], [-1.37, 0.46, 46.38], [-2.45, 5.12, 46.05], [-8.29, 0.73, 45.85], [-9.81, -2.85, 44.56], [-10.4, 1.86, 44.35], [-0.98, 2.88, 44.03], [-8.43, -0.76, 43.59], [-0.86, 4.48, 43.25], [-2.48, 5.2, 43.03], [-0.74, 0.26, 42.22], [-7.61, -0.85, 42.0], [-0.05, 4.39, 41.66], [-7.5, 0.75, 41.23], [-3.32, -0.04, 40.9], [-9.16, 2.85, 40.7], [-0.16, 2.96, 39.39], [-0.68, 0.36, 39.13], [-1.85, 5.03, 38.97], [-9.28, 1.38, 38.21], [-1.75, 6.61, 38.14], [-8.61, -1.82, 37.99], [-6.71, 0.65, 37.03], [-8.39, 1.16, 36.68], [-0.99, 6.51, 36.55], [-8.41, 2.61, 35.6], [-9.15, -0.09, 35.72], [-4.67, -0.44, 35.72]], "largest_force_eV_per_A": 0.076}, "run_times": ["structure search with the learned potential PET-MAD and D3 (196 atoms): 325 s on 16 vCPUs (Intel Xeon).", "r²SCAN+rVV10 potentials and edges of a bulk crystal in our DFT code, 2 runs (5 to 12 atoms): 5 to 6 s each on 16 vCPUs (AMD EPYC).", "HSE06 band edges of a bulk crystal in our DFT code, 2 runs (5 to 12 atoms): 7 to 25 s each on 16 vCPUs (AMD EPYC, Intel Xeon).", "r²SCAN+rVV10 relaxation of a slab in our DFT code, 3 runs (96 to 196 atoms): 44 to 490 s each on 16 vCPUs (AMD EPYC, Intel Xeon).", "r²SCAN+rVV10 single point of a slab in our DFT code, 3 runs (96 to 196 atoms): 45 to 394 s each on 16 vCPUs (AMD EPYC, Intel Xeon)."]}